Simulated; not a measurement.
{"formula": "Ta2S8At", "space_group": "I422", "property": "plasma frequency and Fermi velocity", "method": {"name": "r²SCAN+rVV10", "program": "The DFT code and BoltzTraP2 26.3.1", "known_error": "In our tests on 28 metals, its plasma frequencies missed the measured ones by 13% in the median and were mostly too high, most of all in the magnets Fe and FeSn, at 1.7 and 2.6 times the measured."}, "notes": ["The sums over the Fermi surface are at 300 K, without spin–orbit coupling. The plasma frequency is Drude's, unscreened. All electrons are taken to have one mean free path λ, which isn't calculated. Correlations that make electrons heavier are left out.", "The remaining notes are on the crystal's structure and ground state.", "Nearly all the compounds of At from which the hull is built are copies of like elements' compounds, so a missing competing phase is likelier than usual.", "Spin–orbit coupling, left out unless a result names it, is strong in At. In our r²SCAN tests it raised four astatides' formation energies by 0.2 eV per At atom, lowered KAtF₄'s by as much, and narrowed the astatides' gaps by up to 0.9 eV."], "caution": "Some of these results are doubtful; see the notes after them.", "structure": {"cell": {"a": 9.211, "c": 12.352}, "sites": [["Ta", "4c", 0, 0.5, 0], ["Ta", "4d", 0, 0.5, 0.25], ["S", "16k", 0.0393, 0.2899, 0.3698], ["S", "16k", 0.1261, 0.3239, 0.8798], ["At", "4e", 0, 0, 0.1562]], "relaxed_in": "r²SCAN+rVV10", "starting_structure": "a guess, made by putting other elements into another crystal's structure, with its cell estimated from like compounds, by learned potentials and a fit to DFT's volumes"}, "values": {"plasma_frequency_eV": 1.26, "rms_fermi_velocity_1e5_m_per_s": 4.04, "resistivity_times_mean_free_path_1e-16_ohm_m2": 145, "lowest_plasma_frequency_eV": 0.2, "highest_plasma_frequency_eV": 2.16, "resistivity_times_mean_free_path_along_best_axis_1e-16_ohm_m2": 50.2, "resistivity_times_mean_free_path_along_worst_axis_1e-16_ohm_m2": null}, "ground_state": {"method": "r²SCAN+rVV10", "program": "dft", "energy_above_hull_meV_per_atom": 39, "magnetic_order": "none"}, "notes_on_the_results": {"notes": ["The plasma frequency is 0.20 eV in the ab plane and 2.16 along c, with a root mean square of 1.26. On their own k-mesh, these sums have 0.088 states per eV and atom at the Fermi level.", "The resistivity times λ is 2600 × 10⁻¹⁶ Ω m² in the ab plane and 50.2 along c, with a harmonic mean of 145. A product of over 999 isn't given as a value, since it is only rough, and the k-mesh's noise can make it far too low.", "These figures aren't quite converged: between the two densest k-meshes that were used, the lowest, the middle and the highest plasma frequency differ by 0.01, 0.01 and 0.13 eV, and their root mean square by 6%.", "A plasma frequency under 0.2 eV may be mostly the k-mesh's noise.", "A check of the slopes at some points suggests that the interpolation makes the plasma frequency about 4% too low.", "Its free electrons move almost only along one direction. Such a metal often opens a gap by a Peierls distortion, which needs a larger cell or less symmetry than the relaxation allows.", "In this method it has few carriers, whose number rests on a slight overlap of the bands, so these figures are only rough.", "The remaining notes are on the crystal's structure and ground state.", "The ground state's bands, in r²SCAN+rVV10, touch or overlap only slightly, and that functional can close a real gap.", "Spin–orbit coupling takes the ground state's density of states at the Fermi level from 0.12 to 0.25 per eV per atom."]}, "run_times": {"this_property": ["r²SCAN+rVV10 single point with band energies, 32 runs (22 atoms, 5×5×5 k-mesh): from 19 s (bands at 22 k-points) to 21 min (bands at 1,114 k-points) on 16 vCPUs, summing to 4.8 h.", "BoltzTraP2, band interpolation and Boltzmann transport, 6 runs (22 atoms, 3 bands): from 3 s (22 irreducible k-points) to 24 s (1,992 irreducible k-points) on 4 vCPUs, summing to 45 s.", "BoltzTraP2, band interpolation and Boltzmann transport, 2 runs (22 atoms, 3 bands): 2.6 min (5,566 irreducible k-points) and 21 min (15,376 irreducible k-points) on 32 vCPUs.", "Together these used 89 vCPU-hours."]}}